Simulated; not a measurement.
{"material": "C2/c SrAl₄O₇(100) on Pnnm OsAs₂(010)", "family": "junctions of semiconductors and insulators", "design": {"substrate": "OsAs2", "film": "SrAl4O7", "fit": 1}, "method": "One abrupt interface between two stoichiometric slabs in vacuum, at 0 K, with the film strained to the substrate. Indices are on the axes of each space group's standard setting. Each crystal was relaxed beforehand in r²SCAN+rVV10 in VASP. The learned potential PET-MAD ranked its faces and endings, and with D3 chose the arrangement, and but for magnetic metals and some other magnets set the film's thinning and inner displacements and each slab's far face, which DFT holds as they are. r²SCAN+rVV10 in our DFT code (PAW, 480 eV, dipole correction) relaxed up to 6 Å on each side of the interface, and the same atoms of each slab alone, for up to three pairs of endings. The values are those of the pair with the highest work of separation less the cost of its two cuts, which is the potential's less what the bare slabs gain in DFT. Band edges are those of the unstrained bulk crystals in HSE06, plus any spin–orbit shift from r²SCAN in VASP, lined up by the atoms' potentials in each slab's middle, and followed to the interface along any field there.", "check_against_measurements": {"summary": "The valence offsets were compared with published measurements on 103 pairs, whatever face was measured, and the conduction offsets on 40, many of them derived from measured gaps. They were 0.91 and 0.93 eV off (root mean square). Half of the valence offsets were within 0.38 eV, but 19 missed by over 1 eV, and the worst by 3.9 eV. Sorted afterwards, those with a face that is said to be made neutral by a partly filled plane, or with a warning of a field, did no better than predicting no change, and those with a gap of over 6 eV were about 1.2 eV off. The work and the dipole are unchecked. About a fifth of the library was added after this comparison: most of its magnets, ordered alloys and semimetals, every crystal of over 24 atoms, and those with Pr, Nd or a noble gas.", "properties": {"valence offset": {"bar": "missed, with a mean error in a change of 0.92 eV, against a bar of 0.35 and 1.76 for predicting no change", "least_change_taken_as_resolved": "0.95 eV"}, "conduction offset": {"bar": "missed, with a mean error in a change of 0.70 eV, against a bar of 0.35 and 1.42 for predicting no change", "least_change_taken_as_resolved": "0.95 eV"}}}, "warnings": ["Nothing tests how far the two crystals would react in time, or whether this interface could be grown. Other faces, endings or oxygen contents can give very different values."], "caution": "Some of these results are doubtful; see the notes after them.", "substrate": {"formula": "OsAs2", "space_group": "Pnnm", "lattice_lengths_A": [5.411, 6.197, 3.027], "face": "(010)", "cells_in_the_ending": 1, "outer_planes_before_relaxing": "As, Os at 0.8 Å, As at 1.7 Å", "on_the_relaxed_bare_face": "each element's outermost atom lies at a depth of 0.0 Å for As and 1.0 Å for Os", "hse06_gap_eV": 1.25, "r2scan_rvv10_gap_without_spin_orbit_coupling_eV": 0.81, "spin_orbit_coupling_included": true, "bare_ionisation_energy_eV": 5.85, "bare_electron_affinity_eV": 4.59}, "film": {"formula": "SrAl4O7", "space_group": "C2/c", "lattice_lengths_A": [13.008, 9.011, 5.534], "face": "(100)", "cells_in_the_ending": 1, "outer_planes_before_relaxing": "SrO, Al₂O₄ at 1.5 Å, Al₂O₂ at 2.2 Å (the cut goes through a plane of Sr₂O₂, and leaves it partly filled, with SrO)", "on_the_relaxed_bare_face": "each element's outermost atom lies at a depth of 0.0 Å for O, 0.3 Å for Sr and 1.1 Å for Al", "note": "The lattice lengths are the unstrained crystal's, and the bare levels the strained film's.", "hse06_gap_eV": 5.59, "r2scan_rvv10_gap_without_spin_orbit_coupling_eV": 4.42, "spin_orbit_coupling_included": true, "bare_ionisation_energy_eV": 6.24, "bare_electron_affinity_eV": 0.65}, "fit": "1 cell of SrAl₄O₇(100) on 3 of OsAs₂(010), with [001] along [100], in 49.1 Å² and 144 atoms; the film is strained by +0.8% and −2.2% in the plane and +0.6% along its normal", "values": {"valence_offset_eV": -1.45, "conduction_offset_eV": 2.89, "work_of_separation_J_per_m2": 0.75, "shortest_distance_across_A": 2.29, "interface_dipole_eV": -1.06, "alignment": "straddling (type I), with the lower conduction edge in OsAs₂ and the higher valence edge in OsAs₂"}, "standard_errors": {}, "definitions": {"valence_offset_eV": "The film's valence edge less the substrate's.", "conduction_offset_eV": "The film's conduction edge less the substrate's.", "work_of_separation_J_per_m2": "The energy to part the interface into two relaxed slabs, with the film still strained.", "shortest_distance_across_A": "The shortest distance between an atom of the substrate and one of the film.", "interface_dipole_eV": "How far joining raises the film's levels against the substrate's, from where a common vacuum level puts them."}, "search": ["the learned potential PET-MAD, with D3's dispersion, relaxed 32 placings, and has a work of separation of 0.89 J/m² for this one", "OsAs₂ ends, before relaxing and in one cell of its face, in As, Os at 0.8 Å, As at 1.7 Å", "SrAl₄O₇ ends, before relaxing and in one cell of its face, in SrO, Al₂O₄ at 1.5 Å, Al₂O₂ at 2.2 Å (the cut goes through a plane of Sr₂O₂, and leaves it partly filled, with SrO)"], "other_endings": [], "bonding": "shortest distance across 2.29 Å (O–Os, the film's atom first); contacts within 1.17 times their covalent radii and 0.7 Å of both atoms' shortest: O–Os 2.0 per nm² at 2.29 Å, Sr–As 6.1 per nm² at 3.06–3.66 Å, Sr–Os 2.0 per nm² at 3.36 Å", "structure": {"cell_A": [[0.0, 5.411, 0.0], [-9.082, 0.0, 0.0], [0.0, 0.0, 56.0]], "symbols": "As Os As As Os As As Os As As Os As As Os As As Os As As Os As As Os As As Os As As Os As As Os As As Os As As Os As As Os As As Os As As Os As As Os As As Os As As Os As As Os As As Os As As Os As As Os As As Os As Sr O O O Al Al O O Al Al O O O O Al Al O O Al Al O O Sr Sr O O O O Al Al O O Al Al O O O O Al Al O O Al Al O O Sr Sr O O O O Al Al O O Al Al O O O O Al Al O O Al Al O O Sr O", "substrate_atoms": 72, "positions_from_the_learned_potential_A": [[-6.06, 4.47, 6.55], [-4.54, 2.79, 7.56], [-6.05, 0.96, 8.25], [-4.54, 3.62, 9.74], [-6.05, 0.01, 10.54], [-4.54, 1.75, 11.38], [-6.05, 4.49, 12.8], [-4.54, 2.71, 13.63], [-6.05, 0.92, 14.46], [-4.54, 3.63, 15.9], [-6.05, 0.0, 16.73], [-4.54, 1.78, 17.56], [-6.05, 4.49, 19.0], [-4.54, 2.71, 19.83], [-6.05, 0.92, 20.66], [-4.54, 3.63, 22.1], [-6.05, 0.0, 22.93], [-4.54, 1.78, 23.76], [-6.05, 4.46, 25.18], [-4.54, 2.71, 26.03], [-6.04, 0.93, 26.83], [-4.56, 3.64, 28.32], [-6.06, 0.1, 29.01], [-4.57, 1.8, 30.01], [-3.03, 4.47, 6.55], [-1.52, 2.79, 7.56], [-3.03, 0.96, 8.25], [-1.51, 3.62, 9.74], [-3.03, 0.01, 10.54], [-1.51, 1.75, 11.38], [-3.03, 4.49, 12.8], [-1.51, 2.71, 13.63], [-3.03, 0.92, 14.46], [-1.51, 3.63, 15.9], [-3.03, 0.0, 16.73], [-1.51, 1.78, 17.56], [-3.03, 4.49, 19.0], [-1.51, 2.71, 19.83], [-3.03, 0.92, 20.66], [-1.51, 3.63, 22.1], [-3.03, 0.0, 22.93], [-1.51, 1.78, 23.76], [-3.03, 4.49, 25.19], [-1.52, 2.72, 26.02], [-3.04, 0.92, 26.86], [-1.5, 3.67, 28.3], [-3.06, 0.06, 29.07], [-1.5, 1.76, 29.9], [-0.0, 4.47, 6.55], [-7.57, 2.79, 7.56], [-9.08, 0.96, 8.25], [-7.57, 3.62, 9.74], [-9.08, 0.01, 10.54], [-7.57, 1.75, 11.38], [0.0, 4.49, 12.8], [-7.57, 2.71, 13.63], [0.0, 0.92, 14.46], [-7.57, 3.63, 15.9], [0.0, 0.0, 16.73], [-7.57, 1.78, 17.56], [0.0, 4.49, 19.0], [-7.57, 2.71, 19.83], [0.0, 0.92, 20.66], [-7.57, 3.63, 22.1], [0.0, 0.0, 22.93], [-7.57, 1.78, 23.76], [-0.0, 4.46, 25.17], [-7.57, 2.72, 26.01], [-0.01, 0.93, 26.8], [-7.54, 3.68, 28.28], [-9.01, 0.11, 28.98], [-7.53, 1.8, 29.98], [-1.27, 1.84, 49.18], [-8.12, 0.79, 49.45], [-2.88, 3.3, 48.32], [-3.38, 0.73, 48.51], [-8.35, 4.93, 48.17], [-7.15, 1.82, 48.35], [-0.92, 5.26, 47.81], [-5.67, 2.58, 48.46], [-2.6, 4.86, 47.67], [-4.13, 2.16, 47.87], [-8.33, 3.14, 47.72], [-7.1, 0.4, 47.26], [-3.07, 4.72, 45.97], [-3.99, 2.01, 46.03], [-8.77, 3.13, 45.83], [-7.12, 0.43, 45.54], [-1.26, 2.61, 45.34], [-5.63, 0.01, 44.82], [-2.9, 3.14, 45.14], [-4.01, 0.49, 45.07], [-8.32, 4.65, 45.11], [-7.67, 2.0, 45.07], [-6.22, 3.46, 43.57], [-0.56, 0.75, 43.57], [-3.61, 3.46, 43.57], [-3.18, 0.76, 43.57], [-7.57, 4.96, 42.08], [-8.29, 2.26, 42.08], [-3.95, 1.12, 42.05], [-2.83, 3.82, 42.05], [-5.58, 1.65, 41.98], [-1.2, 4.35, 41.99], [-7.14, 1.11, 41.44], [-8.73, 3.81, 41.44], [-3.91, 4.96, 41.18], [-2.87, 2.25, 41.18], [-7.42, 1.02, 39.67], [-8.45, 3.72, 39.68], [-4.19, 4.86, 39.42], [-2.6, 2.16, 39.42], [-5.74, 4.32, 38.87], [-1.04, 1.62, 38.87], [-7.38, 4.85, 38.8], [-8.49, 2.15, 38.8], [-3.75, 1.01, 38.78], [-3.04, 3.72, 38.78], [-1.68, 5.23, 37.28], [-5.1, 2.51, 37.29], [-8.15, 5.22, 37.28], [-7.72, 2.52, 37.29], [-3.01, 1.35, 35.75], [-3.69, 4.01, 35.72], [-8.45, 2.84, 35.72], [-7.32, 0.1, 35.8], [-1.0, 3.4, 35.52], [-5.7, 0.64, 35.89], [-2.58, 2.87, 35.01], [-4.19, 0.18, 35.21], [-8.36, 1.23, 34.95], [-7.31, 3.96, 34.89], [-2.99, 2.87, 33.15], [-4.14, 0.21, 33.45], [-8.79, 1.11, 33.24], [-7.2, 3.84, 33.08], [-1.38, 0.72, 33.02], [-5.69, 3.47, 32.38], [-2.96, 1.13, 32.47], [-4.15, 4.12, 32.47], [-8.43, 2.68, 32.7], [-7.94, 5.27, 32.43], [-0.95, 4.09, 31.78], [-3.2, 5.05, 31.26]], "relaxed_positions_A": [[-6.06, 4.47, 6.55], [-4.54, 2.79, 7.56], [-6.05, 0.96, 8.25], [-4.54, 3.62, 9.74], [-6.05, 0.01, 10.54], [-4.54, 1.75, 11.38], [-6.05, 4.49, 12.8], [-4.54, 2.71, 13.63], [-6.05, 0.92, 14.46], [-4.54, 3.63, 15.9], [-6.05, 0.0, 16.73], [-4.54, 1.78, 17.56], [-6.05, 4.49, 19.0], [-4.54, 2.71, 19.83], [-6.05, 0.92, 20.66], [-4.54, 3.63, 22.1], [-6.05, 0.0, 22.93], [-4.54, 1.78, 23.76], [-6.04, 4.47, 25.2], [-4.52, 2.7, 26.03], [-6.03, 0.92, 26.85], [-4.52, 3.63, 28.34], [-6.03, 0.08, 29.01], [-4.52, 1.81, 30.01], [-3.03, 4.47, 6.55], [-1.52, 2.79, 7.56], [-3.03, 0.96, 8.25], [-1.51, 3.62, 9.74], [-3.03, 0.01, 10.54], [-1.51, 1.75, 11.38], [-3.03, 4.49, 12.8], [-1.51, 2.71, 13.63], [-3.03, 0.92, 14.46], [-1.51, 3.63, 15.9], [-3.03, 0.0, 16.73], [-1.51, 1.78, 17.56], [-3.03, 4.49, 19.0], [-1.51, 2.71, 19.83], [-3.03, 0.92, 20.66], [-1.51, 3.63, 22.1], [-3.03, 0.0, 22.93], [-1.51, 1.78, 23.76], [-3.02, 4.49, 25.2], [-1.5, 2.71, 26.02], [-3.01, 0.91, 26.87], [-1.49, 3.67, 28.29], [-3.02, 0.05, 29.06], [-1.48, 1.77, 29.89], [-0.0, 4.47, 6.55], [-7.57, 2.79, 7.56], [-9.08, 0.96, 8.25], [-7.57, 3.62, 9.74], [-9.08, 0.01, 10.54], [-7.57, 1.75, 11.38], [0.0, 4.49, 12.8], [-7.57, 2.71, 13.63], [0.0, 0.92, 14.46], [-7.57, 3.63, 15.9], [0.0, 0.0, 16.73], [-7.57, 1.78, 17.56], [0.0, 4.49, 19.0], [-7.57, 2.71, 19.83], [0.0, 0.92, 20.66], [-7.57, 3.63, 22.1], [0.0, 0.0, 22.93], [-7.57, 1.78, 23.76], [0.01, 4.46, 25.18], [-7.55, 2.71, 26.02], [0.01, 0.92, 26.81], [-7.52, 3.63, 28.32], [-9.0, 0.09, 28.99], [-7.51, 1.77, 30.04], [-1.32, 1.85, 49.21], [-8.17, 0.81, 49.48], [-2.94, 3.32, 48.35], [-3.43, 0.75, 48.54], [-8.41, 4.95, 48.2], [-7.21, 1.84, 48.38], [-0.97, 5.28, 47.84], [-5.72, 2.6, 48.49], [-2.66, 4.87, 47.7], [-4.18, 2.18, 47.9], [-8.39, 3.15, 47.75], [-7.16, 0.41, 47.29], [-3.13, 4.73, 46.0], [-4.04, 2.03, 46.05], [-8.82, 3.14, 45.86], [-7.18, 0.45, 45.56], [-1.32, 2.62, 45.37], [-5.69, 0.03, 44.85], [-2.96, 3.15, 45.17], [-4.07, 0.51, 45.1], [-8.38, 4.66, 45.14], [-7.73, 2.02, 45.09], [-6.28, 3.48, 43.6], [-0.62, 0.76, 43.6], [-3.67, 3.47, 43.6], [-3.23, 0.77, 43.6], [-7.63, 4.98, 42.1], [-8.35, 2.27, 42.11], [-4.01, 1.14, 42.08], [-2.89, 3.83, 42.08], [-5.64, 1.67, 42.01], [-1.26, 4.37, 42.02], [-7.19, 1.13, 41.47], [-8.79, 3.83, 41.47], [-3.97, 4.97, 41.21], [-2.93, 2.26, 41.21], [-7.48, 1.03, 39.7], [-8.51, 3.74, 39.71], [-4.25, 4.88, 39.45], [-2.65, 2.17, 39.45], [-5.8, 4.34, 38.9], [-1.1, 1.64, 38.9], [-7.44, 4.87, 38.83], [-8.55, 2.17, 38.83], [-3.81, 1.02, 38.81], [-3.09, 3.73, 38.81], [-1.74, 5.24, 37.31], [-5.16, 2.52, 37.32], [-8.21, 5.23, 37.31], [-7.77, 2.53, 37.31], [-3.07, 1.35, 35.77], [-3.75, 4.02, 35.77], [-8.5, 2.86, 35.75], [-7.38, 0.11, 35.83], [-1.05, 3.41, 35.55], [-5.76, 0.65, 35.93], [-2.64, 2.87, 35.05], [-4.25, 0.18, 35.25], [-8.41, 1.24, 34.98], [-7.37, 3.98, 34.9], [-3.09, 2.87, 33.19], [-4.24, 0.19, 33.5], [-8.87, 1.13, 33.28], [-7.28, 3.86, 33.08], [-1.47, 0.72, 33.09], [-5.79, 3.5, 32.34], [-3.06, 1.12, 32.53], [-4.24, 4.12, 32.5], [-8.52, 2.7, 32.73], [-8.04, 5.29, 32.43], [-1.05, 4.1, 31.82], [-3.27, 5.06, 31.3]], "largest_force_eV_per_A": 0.062}, "notes_on_the_results": {"warnings": ["SrAl₄O₇'s bare levels, and so the dipole, are those of its partly filled plane, and may be far from a real surface's. So may the line-up, where the crystals hardly bond."]}, "run_times": ["structure search with the learned potential PET-MAD and D3 (144 atoms): 352 s on 16 vCPUs (AMD EPYC).", "r²SCAN+rVV10 potentials and edges of a bulk crystal in our DFT code, 2 runs (6 to 24 atoms): 6 to 11 s each on 16 vCPUs (AMD EPYC, Intel Xeon).", "HSE06 band edges of a bulk crystal in our DFT code, 2 runs (6 to 24 atoms): 9 to 15 s each on 16 vCPUs (AMD EPYC).", "r²SCAN+rVV10 relaxation of a slab in our DFT code, 3 runs (72 to 144 atoms): 73 to 560 s each on 16 vCPUs (Intel Xeon).", "r²SCAN+rVV10 single point of a slab in our DFT code, 3 runs (72 to 144 atoms): 54 to 408 s each on 16 vCPUs (Intel Xeon)."]}